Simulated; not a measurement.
{"formula": "LaAgP2Se6", "space_group": "P-31c", "property": "phonon spectrum", "method": {"name": "harmonic phonons by finite displacements in r²SCAN+rVV10", "program": "Our DFT code for the forces and phonopy 4.13 for the interpolation, with our own scripts for the force constants and sums", "known_error": "In our tests of r²SCAN, 11 of 136 crystals with a measured structure had an imaginary mode, and in 7 crystals whose lowest mode was at 20i to 73i cm⁻¹, VASP's lay within 9 cm⁻¹ of it."}, "notes": ["The force constants are from frozen waves at 4 distinct wavevectors, on a superlattice that is at least 13 Å across.", "The LO–TO splitting is from Born charges and ε∞ found by perturbation theory in our DFT code with r²SCAN.", "The zone's boundary is listed only where a wave doubles the cell.", "The dispersion's lines are in the reciprocal axes of the conventional cell, and run from Γ up to the wave that doubles the primitive cell. A point with * is interpolated, which is least sure for the lowest branches, and can make a real mode imaginary. At ζ = 0 the longitudinal modes have their shift for that direction.", "A negative frequency is an imaginary one.", "The remaining notes are on the crystal's structure and ground state.", "r²SCAN+rVV10 puts Cu's and Ag's filled d levels too high, so such a compound's gap is typically 0.6 to 1.1 eV too narrow, and can close."], "caution": "Some of these results are doubtful; see the notes after them.", "values": {"has_imaginary_modes": true, "most_imaginary_frequency_cm-1": -29, "most_imaginary_at": "Γ", "highest_frequency_cm-1": 461, "optical_frequencies_at_gamma_cm-1": [-29, -28, 17, 17, 34, 34, 36, 36, 41, 55, 55, 62, 62, 70, 74, 87, 87, 89, 89, 92, 94, 109, 109, 115, 115, 124, 124, 129, 129, 132, 132, 136, 144, 149, 149, 154, 154, 164, 164, 166, 166, 196, 198, 215, 217, 303, 304, 431, 431, 435, 435, 442, 442, 445, 445, 452, 456], "frequencies_at_zone_boundary_cm-1": {"A": [-28, -28, 12, 12, 12, 12, 28, 28, 35, 35, 35, 35, 58, 58, 58, 58, 74, 74, 88, 88, 88, 88, 93, 93, 112, 112, 112, 112, 124, 124, 131, 131, 131, 131, 140, 140, 152, 152, 152, 152, 165, 165, 165, 165, 198, 198, 216, 216, 305, 305, 433, 433, 433, 433, 444, 444, 444, 444, 454, 454], "M": [12, 15, 22, 26, 27, 28, 33, 34, 38, 41, 43, 46, 50, 53, 63, 66, 71, 72, 90, 90, 92, 96, 100, 100, 106, 109, 111, 112, 115, 117, 129, 134, 136, 137, 143, 146, 154, 157, 158, 159, 163, 164, 167, 168, 182, 183, 214, 214, 300, 301, 440, 443, 447, 450, 451, 452, 453, 453, 456, 461], "L": [14, 14, 26, 26, 27, 27, 34, 34, 40, 40, 43, 43, 51, 51, 64, 64, 71, 71, 91, 91, 94, 94, 100, 100, 107, 107, 111, 111, 116, 116, 132, 132, 136, 136, 144, 144, 156, 156, 159, 159, 165, 165, 166, 166, 183, 183, 214, 214, 301, 301, 441, 441, 448, 448, 452, 452, 454, 454, 457, 457]}, "dispersion_cm-1": {"(ζ, 0, 0)": {"ζ = 0": [-29, -28, 0, 0, 0, 17, 17, 34, 36, 36, 36, 41, 55, 58, 62, 62, 70, 74, 87, 89, 89, 89, 92, 94, 109, 112, 115, 115, 124, 124, 129, 132, 132, 133, 136, 144, 149, 151, 154, 154, 164, 166, 166, 177, 196, 198, 215, 217, 303, 304, 431, 435, 435, 442, 442, 445, 445, 452, 452, 456], "ζ = 1/4*": [-22, -18, 10, 24, 27, 31, 32, 32, 37, 38, 46, 47, 54, 55, 57, 59, 70, 71, 82, 84, 94, 96, 97, 101, 107, 111, 112, 114, 119, 120, 130, 132, 132, 135, 141, 143, 152, 154, 154, 156, 164, 165, 167, 174, 190, 191, 215, 215, 302, 302, 436, 439, 445, 445, 447, 448, 451, 453, 454, 455], "ζ = 1/2": [12, 15, 22, 26, 27, 28, 33, 34, 38, 41, 43, 46, 50, 53, 63, 66, 71, 72, 90, 90, 92, 96, 100, 100, 106, 109, 111, 112, 115, 117, 129, 134, 136, 137, 143, 146, 154, 157, 158, 159, 163, 164, 167, 168, 182, 183, 214, 214, 300, 301, 440, 443, 447, 450, 451, 452, 453, 453, 456, 461]}, "(ζ, ζ, 0)": {"ζ = 0": [-29, -28, 0, 0, 0, 17, 17, 34, 36, 36, 36, 41, 55, 58, 62, 62, 70, 74, 87, 89, 89, 89, 92, 94, 109, 112, 115, 115, 124, 124, 129, 132, 132, 133, 136, 144, 149, 151, 154, 154, 164, 166, 166, 177, 196, 198, 215, 217, 303, 304, 431, 435, 435, 442, 442, 445, 445, 452, 452, 456], "ζ = 1/3*": [21, 21, 25, 25, 28, 29, 33, 39, 39, 41, 51, 51, 53, 54, 54, 58, 75, 75, 92, 92, 97, 97, 97, 99, 105, 105, 109, 112, 112, 112, 127, 134, 138, 138, 147, 147, 154, 154, 159, 160, 164, 165, 166, 166, 181, 181, 214, 214, 301, 301, 446, 447, 449, 449, 451, 451, 452, 456, 456, 457], "ζ = 1/2": [12, 15, 22, 26, 27, 28, 33, 34, 38, 41, 43, 46, 50, 53, 63, 66, 71, 72, 90, 90, 92, 96, 100, 100, 106, 109, 111, 112, 115, 117, 129, 134, 136, 137, 143, 146, 154, 157, 158, 159, 163, 164, 167, 168, 182, 183, 214, 214, 300, 301, 440, 443, 447, 450, 451, 452, 453, 453, 456, 461]}, "(0, 0, ζ)": {"ζ = 0": [-29, -28, 0, 0, 0, 17, 17, 34, 34, 36, 36, 41, 55, 55, 62, 62, 73, 74, 87, 87, 89, 89, 92, 94, 109, 109, 115, 115, 124, 125, 129, 129, 132, 132, 136, 144, 149, 149, 154, 154, 164, 164, 166, 166, 198, 199, 215, 217, 304, 305, 431, 431, 435, 435, 442, 442, 445, 445, 452, 456], "ζ = 1/4*": [-29, -28, 7, 7, 14, 16, 16, 34, 34, 36, 36, 38, 56, 56, 61, 61, 73, 74, 87, 87, 88, 88, 92, 94, 110, 110, 114, 114, 124, 124, 129, 129, 132, 132, 137, 143, 150, 150, 153, 153, 164, 164, 165, 165, 198, 198, 216, 217, 304, 305, 432, 432, 434, 434, 442, 442, 445, 445, 453, 455], "ζ = 1/2": [-28, -28, 12, 12, 12, 12, 28, 28, 35, 35, 35, 35, 58, 58, 58, 58, 74, 74, 88, 88, 88, 88, 93, 93, 112, 112, 112, 112, 124, 124, 131, 131, 131, 131, 140, 140, 152, 152, 152, 152, 165, 165, 165, 165, 198, 198, 216, 216, 305, 305, 433, 433, 433, 433, 444, 444, 444, 444, 454, 454]}}, "density_of_states": {"bin_width_cm-1": 25, "percent_of_modes": [4, 14, 10, 10, 10, 10, 13, 3, 3, 0, 0, 0, 3, 0, 0, 0, 0, 8, 8], "percent_imaginary": 1.5}, "mean_frequency_cm-1": null, "zero_point_energy_meV_per_atom": null, "vibrational_entropy_J_per_K_mol_atoms": null, "isochoric_heat_capacity_J_per_K_mol_atoms": null}, "structure": {"cell": {"a": 6.751, "c": 13.72}, "sites": [["Ag", "2c", "1/3", "2/3", 0.25], ["La", "2a", 0, 0, 0.25], ["P", "4f", "1/3", "2/3", 0.6668], ["Se", "12i", 0.0162, 0.3668, 0.618]], "relaxed_in": "r²SCAN+rVV10", "starting_structure": "a guess, made by putting other elements into another crystal's structure, and relaxing or resizing it with learned potentials"}, "ground_state": {"method": "r²SCAN+rVV10", "program": "our DFT code", "energy_above_hull_meV_per_atom": 53, "magnetic_order": "none"}, "notes_on_the_results": {"notes": ["There are imaginary modes at 2 of the 4 wavevectors that were calculated. The lowest calculated mode is 29i cm⁻¹ at Γ. It has 51% of its kinetic energy on Se and 41% on Ag. Ag moves furthest. So the crystal would distort at 0 K, unless zero-point motion prevents it. Heat can make such a structure stable, which harmonic phonons can't show.", "The optical frequencies at Γ are without the shift of the longitudinal modes, which takes none above the highest.", "The sums over the modes don't count as values, since they need every mode to be real. With every imaginary mode, which is 1.5% of all, taken as a real one of the same size, the sums over the zone give a mean frequency of 166 cm⁻¹, a zero-point energy of 30.9 meV per atom, and at 298 K an entropy of 41.0 and a heat capacity of 23.0 J/(K·mol of atoms). The lowest gap in the spectrum runs from 75 to 82 cm⁻¹."]}, "run_times": {"this_property": ["Our DFT code, r²SCAN+rVV10 single point, 49 runs: from 25 s (20 atoms, 96 k-points) to 5.1 min (40 atoms, 48 k-points) on 16 vCPUs, summing to 1.8 h.", "Our DFT code, r²SCAN DFPT permittivity and Born charges with their ground state (20 atoms, 32 k-points, further k-points of its own for the field's response): 79 s on 16 vCPUs (Intel Xeon).", "phonopy, phonon spectrum and thermal properties from given force constants (20 atoms): 4 s on 4 vCPUs (AMD EPYC).", "phonopy, phonon density of states from given force constants (20 atoms): 2 s on 4 vCPUs (AMD EPYC).", "phonopy, phonon dispersion from given force constants (20 atoms): 2 s on 4 vCPUs (AMD EPYC).", "Together these used 29 vCPU-hours."]}}